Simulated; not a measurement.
{"material": "P2₁/c La₂SiO₅(100) on P-1 Bi₄O₇(010)", "family": "junctions of semiconductors and insulators", "design": {"substrate": "Bi4O7", "film": "La2SiO5", "fit": 1}, "method": "One abrupt interface between two stoichiometric slabs in vacuum, at 0 K, with the film strained to the substrate. Indices are on the axes of each space group's standard setting. Each crystal was relaxed beforehand in r²SCAN+rVV10 in VASP. The learned potential PET-MAD ranked its faces and endings, and with D3 chose the arrangement, and but for magnetic metals and some other magnets set the film's thinning and inner displacements and each slab's far face, which DFT holds as they are. r²SCAN+rVV10 in our DFT code (PAW, 480 eV, dipole correction) relaxed up to 6 Å on each side of the interface, and the same atoms of each slab alone, for up to three pairs of endings. The values are those of the pair with the highest work of separation less the cost of its two cuts, which is the potential's less what the bare slabs gain in DFT. Band edges are those of the unstrained bulk crystals in HSE06, plus any spin–orbit shift from r²SCAN in VASP, lined up by the atoms' potentials in each slab's middle, and followed to the interface along any field there.", "check_against_measurements": {"summary": "The valence offsets were compared with published measurements on 103 pairs, whatever face was measured, and the conduction offsets on 40, many of them derived from measured gaps. They were 0.91 and 0.93 eV off (root mean square). Half of the valence offsets were within 0.38 eV, but 19 missed by over 1 eV, and the worst by 3.9 eV. Sorted afterwards, those with a face that is said to be made neutral by a partly filled plane, or with a warning of a field, did no better than predicting no change, and those with a gap of over 6 eV were about 1.2 eV off. The work and the dipole are unchecked. About a fifth of the library was added after this comparison: most of its magnets, ordered alloys and semimetals, every crystal of over 24 atoms, and those with Pr, Nd or a noble gas.", "properties": {"valence offset": {"bar": "missed, with a mean error in a change of 0.92 eV, against a bar of 0.35 and 1.76 for predicting no change", "least_change_taken_as_resolved": "0.95 eV"}, "conduction offset": {"bar": "missed, with a mean error in a change of 0.70 eV, against a bar of 0.35 and 1.42 for predicting no change", "least_change_taken_as_resolved": "0.95 eV"}}}, "warnings": ["Only those faces of La₂SiO₅ that have small cells were tried, so it may have one of lower energy.", "Nothing tests how far the two crystals would react in time, or whether this interface could be grown. Other faces, endings or oxygen contents can give very different values."], "caution": "Some of these results are doubtful; see the notes after them.", "substrate": {"formula": "Bi4O7", "space_group": "P-1", "lattice_lengths_A": [6.724, 6.945, 7.801], "face": "(010)", "cells_in_the_ending": 1, "outer_planes_before_relaxing": "Bi₂, O₂ at 1.0 Å, O₂ at 1.3 Å, O₃ at 2.9 Å (the cut goes through a plane of Bi₄, and leaves it partly filled, with Bi₂)", "on_the_relaxed_bare_face": "each element's outermost atom lies at a depth of 0.0 Å for Bi and 0.7 Å for O", "hse06_gap_eV": 2.09, "r2scan_rvv10_gap_without_spin_orbit_coupling_eV": 1.45, "spin_orbit_coupling_included": true, "bare_ionisation_energy_eV": 4.86, "bare_electron_affinity_eV": 2.77}, "film": {"formula": "La2SiO5", "space_group": "P2_1/c", "lattice_lengths_A": [9.279, 7.502, 7.012], "face": "(100)", "cells_in_the_ending": 1, "outer_planes_before_relaxing": "La₂O₂, O₂ at 0.4 Å, Si₂O₂ at 1.0 Å, O₄ at 2.6 Å", "on_the_relaxed_bare_face": "each element's outermost atom lies at a depth of 0.0 Å for O, 0.2 Å for La and 0.8 Å for Si", "note": "The lattice lengths are the unstrained crystal's, and the bare levels the strained film's.", "hse06_gap_eV": 6.24, "r2scan_rvv10_gap_without_spin_orbit_coupling_eV": 5.07, "spin_orbit_coupling_included": true, "bare_ionisation_energy_eV": 5.9, "bare_electron_affinity_eV": -0.34}, "fit": "1 cell of La₂SiO₅(100) on 1 of Bi₄O₇(010), with [001] along [100], in 52.4 Å² and 184 atoms; the film is strained by +4.1% and −4.2% in the plane and +0.6% along its normal", "values": {"valence_offset_eV": -0.4, "conduction_offset_eV": 3.75, "work_of_separation_J_per_m2": 1.02, "shortest_distance_across_A": 2.08, "interface_dipole_eV": 0.63, "alignment": "straddling (type I), with the lower conduction edge in Bi₄O₇ and the higher valence edge in Bi₄O₇"}, "standard_errors": {}, "definitions": {"valence_offset_eV": "The film's valence edge less the substrate's.", "conduction_offset_eV": "The film's conduction edge less the substrate's.", "work_of_separation_J_per_m2": "The energy to part the interface into two relaxed slabs, with the film still strained.", "shortest_distance_across_A": "The shortest distance between an atom of the substrate and one of the film.", "interface_dipole_eV": "How far joining raises the film's levels against the substrate's, from where a common vacuum level puts them."}, "search": ["the learned potential PET-MAD, with D3's dispersion, relaxed 32 placings of 2 pairs of endings, and has a work of separation of 1.10 J/m² for this one", "Bi₄O₇ ends, before relaxing and in one cell of its face, in Bi₂, O₂ at 1.0 Å, O₂ at 1.3 Å, O₃ at 2.9 Å (the cut goes through a plane of Bi₄, and leaves it partly filled, with Bi₂)", "La₂SiO₅ ends, before relaxing and in one cell of its face, in La₂O₂, O₂ at 0.4 Å, Si₂O₂ at 1.0 Å, O₄ at 2.6 Å"], "other_endings": ["in the same DFT with Bi₄O₇ ending in another arrangement of the same planes, which ranks 0.15 J/m² behind: valence offset −1.06 eV, conduction offset +3.09 eV, dipole −0.04 eV and work of separation 0.93 J/m², with a bare ionisation energy of 4.88 eV for Bi₄O₇ and O–Bi nearest across (its joined cell's furthest atom, of O, moved 3.29 Å; less sure, for a rearranged joined cell)"], "bonding": "shortest distance across 2.08 Å (O–Bi, the film's atom first); contacts within 1.17 times their covalent radii and 0.7 Å of both atoms' shortest: O–Bi 3.8 per nm² at 2.08–2.43 Å, La–O 5.7 per nm² at 2.42–2.66 Å, Si–Bi 1.9 per nm² at 3.00 Å", "structure": {"cell_A": [[6.724, 0.0, 0.0], [-0.148, 7.8, 0.0], [0.0, 0.0, 64.8]], "symbols": "Bi Bi O O O O O O O Bi Bi Bi Bi O O O O O O O Bi Bi Bi Bi O O O O O O O Bi Bi Bi Bi O O O O O O O Bi Bi Bi Bi O O O O O O O Bi Bi Bi Bi O O O O O O O Bi Bi Bi Bi O O O O O O O Bi Bi Bi Bi O O O O O O O Bi Bi O O La La O O Si Si O O O O O O La La La La O O O O O O Si Si O O La La O O O O La La O O Si Si O O O O O O La La La La O O O O O O Si Si O O La La O O O O La La O O Si Si O O O O O O La La La La O O O O O O Si Si O O La La O O", "substrate_atoms": 88, "positions_from_the_learned_potential_A": [[3.32, 3.52, 6.58], [0.04, 1.35, 6.96], [1.37, 3.04, 7.23], [1.21, 7.69, 7.43], [3.96, 5.08, 7.72], [4.37, 2.1, 7.66], [3.71, 7.49, 9.32], [6.42, 1.31, 9.11], [6.41, 5.8, 9.44], [0.86, 3.66, 9.66], [4.4, 1.65, 9.76], [4.39, 5.55, 9.72], [1.26, 7.46, 9.59], [2.35, 5.23, 10.09], [2.4, 1.99, 10.12], [5.04, 3.59, 10.3], [4.74, 1.33, 11.8], [4.57, 5.9, 11.79], [0.74, 3.42, 11.86], [0.77, 0.0, 12.12], [1.92, 5.63, 12.82], [5.54, 3.61, 12.85], [1.9, 1.75, 13.01], [5.37, 7.53, 13.04], [-0.06, 5.36, 13.74], [6.68, 1.96, 13.96], [2.71, 7.23, 14.08], [2.71, 4.07, 14.1], [2.37, 1.75, 15.57], [4.98, 3.38, 15.69], [5.03, 0.18, 15.86], [6.13, 5.58, 16.11], [2.94, 3.7, 16.16], [2.87, 7.6, 16.16], [6.48, 1.82, 16.2], [0.86, 7.23, 16.45], [0.91, 4.03, 16.63], [3.52, 5.65, 16.74], [3.17, 3.34, 18.22], [3.17, 0.18, 18.23], [5.94, 5.45, 18.36], [5.95, 2.05, 18.57], [0.37, 7.68, 19.27], [3.99, 5.66, 19.31], [0.35, 3.8, 19.46], [3.97, 1.78, 19.5], [5.12, 7.41, 20.2], [5.13, 4.0, 20.41], [1.32, 1.47, 20.54], [1.17, 6.12, 20.55], [0.82, 3.8, 22.03], [3.43, 5.43, 22.14], [3.48, 2.23, 22.32], [4.58, 7.63, 22.56], [1.4, 5.75, 22.61], [1.47, 1.85, 22.61], [4.94, 3.87, 22.66], [6.19, 1.48, 22.9], [6.09, 6.07, 23.08], [1.98, 7.7, 23.19], [1.63, 5.38, 24.67], [1.63, 2.23, 24.68], [4.39, 7.5, 24.81], [4.4, 4.1, 25.03], [5.7, 1.92, 25.72], [2.45, 7.71, 25.76], [5.53, 5.85, 25.91], [2.43, 3.83, 25.95], [3.71, 1.67, 26.64], [3.62, 6.02, 26.93], [6.42, 3.48, 27.1], [6.53, 0.28, 26.89], [5.97, 5.86, 28.52], [1.99, 7.57, 28.64], [1.87, 4.36, 29.06], [3.0, 1.95, 29.3], [0.1, 0.02, 28.93], [6.58, 3.86, 29.16], [3.66, 5.9, 29.08], [4.56, 3.69, 29.58], [4.8, 0.39, 29.49], [0.57, 1.94, 29.57], [0.15, 7.32, 30.97], [0.02, 4.32, 31.28], [2.95, 1.44, 31.43], [4.17, 6.36, 31.87], [4.94, 0.53, 31.79], [1.56, 5.81, 31.45], [2.06, 2.43, 57.99], [5.46, 2.87, 57.9], [1.97, 0.07, 58.09], [5.26, 5.2, 58.07], [4.19, 0.39, 58.21], [0.76, 4.94, 58.22], [1.81, 3.93, 57.47], [5.24, 1.35, 57.43], [6.54, 0.33, 57.36], [3.11, 4.96, 57.38], [1.5, 3.74, 55.84], [4.92, 1.5, 55.79], [1.9, 7.53, 55.83], [5.31, 5.53, 55.82], [6.31, 7.51, 54.9], [2.98, 5.56, 54.93], [2.77, 1.73, 54.71], [6.1, 3.53, 54.72], [0.55, 1.68, 53.82], [3.87, 3.61, 53.83], [0.81, 5.65, 53.69], [4.12, 7.43, 53.69], [2.85, 1.24, 52.26], [6.17, 4.0, 52.26], [0.6, 5.16, 52.14], [4.04, 0.12, 52.15], [5.3, 0.95, 51.52], [1.87, 4.34, 51.53], [0.74, 1.93, 51.36], [4.08, 3.35, 51.36], [0.28, 6.36, 51.14], [3.62, 6.7, 51.14], [5.95, 2.82, 49.62], [2.59, 2.48, 49.61], [5.48, 7.24, 49.39], [2.14, 5.82, 49.39], [1.07, 0.42, 49.23], [4.35, 4.84, 49.23], [5.62, 4.02, 48.61], [2.33, 1.26, 48.61], [3.52, 0.14, 48.5], [0.05, 5.17, 48.49], [5.43, 3.56, 47.05], [2.12, 1.7, 47.04], [5.67, 7.45, 46.92], [2.35, 5.61, 46.92], [3.46, 7.51, 46.03], [0.13, 5.56, 46.03], [6.64, 1.66, 45.88], [3.25, 3.61, 45.88], [4.43, 1.72, 44.99], [1.03, 3.57, 44.99], [4.67, 5.61, 44.86], [1.26, 7.48, 44.86], [0.01, 1.24, 43.41], [3.33, 4.0, 43.41], [4.48, 5.16, 43.3], [1.2, 0.12, 43.3], [2.46, 0.95, 42.68], [5.76, 4.34, 42.68], [4.63, 1.93, 42.51], [1.24, 3.35, 42.52], [4.16, 6.36, 42.29], [0.78, 6.7, 42.3], [3.1, 2.82, 40.77], [6.47, 2.48, 40.76], [2.63, 7.24, 40.55], [6.03, 5.82, 40.54], [4.95, 0.42, 40.38], [1.51, 4.84, 40.38], [2.78, 4.02, 39.76], [6.21, 1.26, 39.76], [0.68, 0.14, 39.65], [3.94, 5.17, 39.64], [2.51, 3.55, 38.24], [6.0, 1.78, 38.26], [2.76, 7.41, 38.12], [6.24, 5.57, 38.07], [0.64, 7.43, 37.15], [4.02, 5.57, 37.08], [3.74, 1.73, 37.12], [0.31, 3.53, 36.94], [1.61, 1.63, 36.07], [4.81, 3.55, 36.26], [1.79, 5.38, 35.88], [5.24, 0.02, 36.39], [3.79, 0.74, 34.29], [0.36, 3.71, 34.39], [1.57, 4.83, 34.36], [4.96, 7.71, 34.77], [6.38, 0.53, 34.01], [2.77, 4.02, 33.61], [1.7, 1.64, 33.66], [5.07, 4.54, 33.11], [1.04, 6.09, 33.46], [4.81, 6.09, 34.67]], "relaxed_positions_A": [[3.32, 3.52, 6.58], [0.04, 1.35, 6.96], [1.37, 3.04, 7.23], [1.21, 7.69, 7.43], [3.96, 5.08, 7.72], [4.37, 2.1, 7.66], [3.71, 7.49, 9.32], [6.42, 1.31, 9.11], [6.41, 5.8, 9.44], [0.86, 3.66, 9.66], [4.4, 1.65, 9.76], [4.39, 5.55, 9.72], [1.26, 7.46, 9.59], [2.35, 5.23, 10.09], [2.4, 1.99, 10.12], [5.04, 3.59, 10.3], [4.74, 1.33, 11.8], [4.57, 5.9, 11.79], [0.74, 3.42, 11.86], [0.77, 0.0, 12.12], [1.92, 5.63, 12.82], [5.54, 3.61, 12.85], [1.9, 1.75, 13.01], [5.37, 7.53, 13.04], [-0.06, 5.36, 13.74], [6.68, 1.96, 13.96], [2.71, 7.23, 14.08], [2.71, 4.07, 14.1], [2.37, 1.75, 15.57], [4.98, 3.38, 15.69], [5.03, 0.18, 15.86], [6.13, 5.58, 16.11], [2.94, 3.7, 16.16], [2.87, 7.6, 16.16], [6.48, 1.82, 16.2], [0.86, 7.23, 16.45], [0.91, 4.03, 16.63], [3.52, 5.65, 16.74], [3.17, 3.34, 18.22], [3.17, 0.18, 18.23], [5.94, 5.45, 18.36], [5.95, 2.05, 18.57], [0.37, 7.68, 19.27], [3.99, 5.66, 19.31], [0.35, 3.8, 19.46], [3.97, 1.78, 19.5], [5.12, 7.41, 20.2], [5.13, 4.0, 20.41], [1.32, 1.47, 20.54], [1.17, 6.12, 20.55], [0.82, 3.8, 22.03], [3.43, 5.43, 22.14], [3.48, 2.23, 22.32], [4.58, 7.63, 22.56], [1.4, 5.75, 22.61], [1.47, 1.85, 22.61], [4.94, 3.87, 22.66], [6.19, 1.48, 22.9], [6.09, 6.07, 23.08], [1.98, 7.7, 23.19], [1.63, 5.38, 24.67], [1.63, 2.23, 24.68], [4.39, 7.5, 24.81], [4.4, 4.1, 25.03], [5.7, 1.92, 25.72], [2.45, 7.71, 25.76], [5.53, 5.85, 25.91], [2.43, 3.83, 25.95], [3.7, 1.67, 26.6], [3.62, 6.03, 26.9], [6.45, 3.48, 27.06], [6.53, 0.29, 26.88], [5.95, 5.85, 28.45], [1.97, 7.56, 28.55], [1.81, 4.4, 29.04], [3.0, 1.94, 29.28], [0.09, 0.01, 28.92], [6.56, 3.85, 29.13], [3.66, 5.95, 29.07], [4.54, 3.68, 29.44], [4.79, 0.37, 29.42], [0.56, 1.93, 29.52], [0.17, 7.28, 30.91], [-0.05, 4.27, 31.25], [2.95, 1.48, 31.38], [4.17, 6.36, 31.82], [4.91, 0.54, 31.83], [1.53, 5.73, 31.43], [2.03, 2.5, 58.07], [5.43, 2.94, 57.97], [1.94, 0.14, 58.16], [5.22, 5.27, 58.15], [4.15, 0.45, 58.29], [0.72, 5.0, 58.29], [1.78, 4.0, 57.54], [5.21, 1.41, 57.5], [6.51, 0.39, 57.44], [3.07, 5.02, 57.46], [1.47, 3.81, 55.91], [4.89, 1.57, 55.87], [1.87, 7.6, 55.91], [5.28, 5.6, 55.89], [6.27, 7.58, 54.98], [2.94, 5.63, 55.01], [2.73, 1.8, 54.79], [6.07, 3.6, 54.79], [0.52, 1.75, 53.9], [3.84, 3.68, 53.91], [0.78, 5.72, 53.76], [4.08, 7.5, 53.76], [2.82, 1.31, 52.33], [6.13, 4.07, 52.34], [0.56, 5.23, 52.22], [4.0, 0.19, 52.22], [5.26, 1.02, 51.6], [1.84, 4.4, 51.6], [0.71, 2.0, 51.44], [4.04, 3.42, 51.44], [0.24, 6.43, 51.21], [3.59, 6.77, 51.22], [5.91, 2.89, 49.69], [2.55, 2.55, 49.68], [5.44, 7.31, 49.47], [2.11, 5.89, 49.47], [1.03, 0.49, 49.3], [4.32, 4.91, 49.3], [5.59, 4.09, 48.69], [2.29, 1.33, 48.68], [3.48, 0.21, 48.58], [0.02, 5.24, 48.56], [5.4, 3.63, 47.12], [2.08, 1.77, 47.12], [5.63, 7.52, 47.0], [2.31, 5.68, 46.99], [3.42, 7.58, 46.1], [0.1, 5.63, 46.1], [6.61, 1.73, 45.96], [3.21, 3.68, 45.95], [4.4, 1.79, 45.06], [1.0, 3.63, 45.06], [4.63, 5.68, 44.93], [1.23, 7.55, 44.94], [-0.02, 1.31, 43.48], [3.29, 4.07, 43.49], [4.45, 5.23, 43.37], [1.16, 0.19, 43.37], [2.42, 1.02, 42.75], [5.72, 4.4, 42.76], [4.59, 2.0, 42.59], [1.2, 3.42, 42.59], [4.13, 6.43, 42.37], [0.75, 6.77, 42.37], [3.07, 2.89, 40.84], [6.44, 2.55, 40.83], [2.6, 7.31, 40.62], [5.99, 5.89, 40.62], [4.92, 0.49, 40.46], [1.48, 4.91, 40.45], [2.75, 4.09, 39.84], [6.18, 1.33, 39.84], [0.64, 0.21, 39.73], [3.9, 5.24, 39.72], [2.45, 3.65, 38.29], [6.01, 1.82, 38.3], [2.7, 7.46, 38.15], [6.2, 5.63, 38.04], [0.57, 7.53, 37.24], [3.95, 5.62, 37.15], [3.72, 1.8, 37.34], [0.27, 3.6, 36.96], [1.68, 1.67, 36.07], [4.77, 3.59, 36.33], [1.74, 5.45, 35.86], [5.12, 0.15, 36.37], [3.84, 0.66, 34.01], [0.34, 3.72, 34.42], [1.52, 4.87, 34.36], [4.95, 7.74, 34.76], [6.4, 0.55, 34.04], [2.73, 4.08, 33.6], [1.7, 1.66, 33.72], [5.05, 4.55, 33.18], [0.94, 6.07, 33.41], [4.83, 6.12, 34.72]], "largest_force_eV_per_A": 0.04}, "notes_on_the_results": {"warnings": ["Bi₄O₇'s bare levels, and so the dipole, are those of its partly filled plane, and may be far from a real surface's. So may the line-up, where the crystals hardly bond.", "The joined cell has rearranged, moving an atom of O in Bi₄O₇ by 1.4 Å and an atom of O in La₂SiO₅ by 1.4 Å, and another search could end elsewhere."]}, "run_times": ["structure search with the learned potential PET-MAD and D3 (184 atoms): 997 s on 16 vCPUs (AMD EPYC).", "r²SCAN+rVV10 potentials and edges of a bulk crystal in our DFT code, 2 runs (22 to 32 atoms): 9 to 19 s each on 16 vCPUs (AMD EPYC, Intel Xeon).", "HSE06 band edges of a bulk crystal in our DFT code, 2 runs (22 to 32 atoms): 12 to 31 s each on 60 vCPUs (AMD EPYC).", "r²SCAN+rVV10 relaxation of a slab in our DFT code, 5 runs (88 to 184 atoms): 100 to 2,188 s each on 16 vCPUs (Intel Xeon).", "r²SCAN+rVV10 single point of a slab in our DFT code, 5 runs (88 to 184 atoms): 58 to 319 s each on 16 vCPUs (AMD EPYC, Intel Xeon)."]}